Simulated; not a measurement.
{"material": "R-3c AlF₃(01-12) on F-43m BAs(110)", "family": "junctions of semiconductors and insulators", "design": {"substrate": "BAs", "film": "AlF3", "fit": 1}, "method": "One abrupt interface between two stoichiometric slabs in vacuum, at 0 K, with the film strained to the substrate. Indices are on the axes of each space group's standard setting. Each crystal was relaxed beforehand in r²SCAN+rVV10 in VASP. The learned potential PET-MAD ranked its faces and endings, and with D3 chose the arrangement, and but for magnetic metals and some other magnets set the film's thinning and inner displacements and each slab's far face, which DFT holds as they are. r²SCAN+rVV10 in our DFT code (PAW, 480 eV, dipole correction) relaxed up to 6 Å on each side of the interface, and the same atoms of each slab alone, for up to three pairs of endings. The values are those of the pair with the highest work of separation less the cost of its two cuts, which is the potential's less what the bare slabs gain in DFT. Band edges are those of the unstrained bulk crystals in HSE06, plus any spin–orbit shift from r²SCAN in VASP, lined up by the atoms' potentials in each slab's middle, and followed to the interface along any field there.", "check_against_measurements": {"summary": "The valence offsets were compared with published measurements on 103 pairs, whatever face was measured, and the conduction offsets on 40, many of them derived from measured gaps. They were 0.91 and 0.93 eV off (root mean square). Half of the valence offsets were within 0.38 eV, but 19 missed by over 1 eV, and the worst by 3.9 eV. Sorted afterwards, those with a face that is said to be made neutral by a partly filled plane, or with a warning of a field, did no better than predicting no change, and those with a gap of over 6 eV were about 1.2 eV off. The work and the dipole are unchecked. About a fifth of the library was added after this comparison: most of its magnets, ordered alloys and semimetals, every crystal of over 24 atoms, and those with Pr, Nd or a noble gas.", "properties": {"valence offset": {"bar": "missed, with a mean error in a change of 0.92 eV, against a bar of 0.35 and 1.76 for predicting no change", "least_change_taken_as_resolved": "0.95 eV"}, "conduction offset": {"bar": "missed, with a mean error in a change of 0.70 eV, against a bar of 0.35 and 1.42 for predicting no change", "least_change_taken_as_resolved": "0.95 eV"}}}, "known_limit": "Our DFT code often warns that a k-mesh, which is shifted off Γ, lacks the crystal's symmetry. For 107 bulk crystals with that warning, the HSE06 gaps were within 0.1 eV of VASP's. Its effect on the slabs is untested.", "warnings": ["Nothing tests how far the two crystals would react in time, or whether this interface could be grown. Other faces, endings or oxygen contents can give very different values."], "caution": "Some of these results are doubtful; see the notes after them.", "substrate": {"formula": "BAs", "space_group": "F-43m", "lattice_lengths_A": [4.78, 4.78, 4.78], "face": "(110)", "cells_in_the_ending": 1, "outer_planes_before_relaxing": "BAs, BAs at 1.7 Å", "on_the_relaxed_bare_face": "each element's outermost atom lies at a depth of 0.0 Å for As and 0.5 Å for B", "hse06_gap_eV": 1.75, "r2scan_rvv10_gap_without_spin_orbit_coupling_eV": 1.34, "spin_orbit_coupling_included": true, "bare_ionisation_energy_eV": 5.45, "bare_electron_affinity_eV": 3.7}, "film": {"formula": "AlF3", "space_group": "R-3c", "lattice_lengths_A": [4.795, 4.795, 12.48], "face": "(01-12)", "cells_in_the_ending": 1, "outer_planes_before_relaxing": "F, F₂ at 1.4 Å, Al₂ at 1.7 Å, F₂ at 2.1 Å (the cut goes through a plane of F₂, and leaves it partly filled, with F)", "on_the_relaxed_bare_face": "each element's outermost atom lies at a depth of 0.0 Å for F and 1.6 Å for Al", "note": "The lattice lengths are the unstrained crystal's, and the bare levels the strained film's.", "hse06_gap_eV": 10.75, "r2scan_rvv10_gap_without_spin_orbit_coupling_eV": 9.22, "spin_orbit_coupling_included": false, "bare_ionisation_energy_eV": 13.51, "bare_electron_affinity_eV": 2.77}, "fit": "2 cells of AlF₃(01-12) on 3 of BAs(110), with [2-1-10] along [001], in 48.5 Å² and 180 atoms; the film is strained by +1.5% and −0.3% in the plane and −0.1% along its normal", "values": {"valence_offset_eV": -7.47, "conduction_offset_eV": 1.52, "work_of_separation_J_per_m2": 0.68, "shortest_distance_across_A": 1.52, "interface_dipole_eV": 0.59, "alignment": "straddling (type I), with the lower conduction edge in BAs and the higher valence edge in BAs"}, "standard_errors": {}, "definitions": {"valence_offset_eV": "The film's valence edge less the substrate's.", "conduction_offset_eV": "The film's conduction edge less the substrate's.", "work_of_separation_J_per_m2": "The energy to part the interface into two relaxed slabs, with the film still strained.", "shortest_distance_across_A": "The shortest distance between an atom of the substrate and one of the film.", "interface_dipole_eV": "How far joining raises the film's levels against the substrate's, from where a common vacuum level puts them."}, "search": ["the learned potential PET-MAD, with D3's dispersion, relaxed 32 placings, and has a work of separation of 0.87 J/m² for this one", "BAs ends, before relaxing and in one cell of its face, in BAs, BAs at 1.7 Å", "AlF₃ ends, before relaxing and in one cell of its face, in F, F₂ at 1.4 Å, Al₂ at 1.7 Å, F₂ at 2.1 Å (the cut goes through a plane of F₂, and leaves it partly filled, with F)"], "other_endings": [], "bonding": "shortest distance across 1.52 Å (F–B, the film's atom first); contacts within 1.17 times their covalent radii and 0.7 Å of both atoms' shortest: F–B 4.1 per nm² at 1.52–1.54 Å, Al–As 2.1 per nm² at 2.70 Å", "structure": {"cell_A": [[0.0, 4.78, 0.0], [-10.141, 0.0, 0.0], [0.0, 0.0, 57.6]], "symbols": "B As B As B As B As B As B As B As B As B As B As B As B As B As B As B As B As B As B As B As B As B As B As B As B As B As B As B As B As B As B As B As B As B As B As B As B As B As B As B As B As B As B As F F F Al Al F F F F F F Al Al F F F F F F Al Al F F F F F F Al Al F F F F F F Al Al F F F F F F Al Al F F F F F F Al Al F F F F F F Al Al F F F F F F Al Al F F F F F F Al Al F F F F F F Al Al F F F F F F Al Al F F F", "substrate_atoms": 84, "positions_from_the_learned_potential_A": [[-5.07, 2.12, 7.24], [-6.76, 1.12, 6.72], [-6.76, 4.78, 8.54], [-5.07, 3.61, 8.56], [-5.07, 2.38, 10.26], [-6.76, 1.19, 10.25], [-6.76, 0.0, 11.94], [-5.07, 3.59, 11.94], [-5.07, 2.39, 13.63], [-6.76, 1.2, 13.63], [-6.76, 0.0, 15.32], [-5.07, 3.59, 15.32], [-5.07, 2.39, 17.01], [-6.76, 1.2, 17.01], [-6.76, 4.78, 18.7], [-5.07, 3.59, 18.7], [-5.07, 2.39, 20.39], [-6.76, 1.2, 20.39], [-6.76, 0.0, 22.08], [-5.07, 3.59, 22.08], [-5.07, 2.39, 23.77], [-6.76, 1.2, 23.77], [-6.78, 0.0, 25.46], [-5.08, 3.58, 25.43], [-5.08, 2.36, 27.08], [-6.76, 1.2, 27.15], [-6.65, 4.72, 28.76], [-5.03, 3.47, 28.78], [-1.69, 2.12, 7.24], [-3.38, 1.12, 6.72], [-3.38, 4.78, 8.54], [-1.69, 3.61, 8.56], [-1.69, 2.38, 10.26], [-3.38, 1.19, 10.25], [-3.38, 0.0, 11.94], [-1.69, 3.59, 11.94], [-1.69, 2.39, 13.63], [-3.38, 1.2, 13.63], [-3.38, 0.0, 15.32], [-1.69, 3.59, 15.32], [-1.69, 2.39, 17.01], [-3.38, 1.2, 17.01], [-3.38, 4.78, 18.7], [-1.69, 3.59, 18.7], [-1.69, 2.39, 20.39], [-3.38, 1.2, 20.39], [-3.38, 0.0, 22.08], [-1.69, 3.59, 22.08], [-1.69, 2.39, 23.77], [-3.38, 1.2, 23.77], [-3.38, 4.75, 25.42], [-1.68, 3.58, 25.44], [-1.69, 2.36, 27.11], [-3.38, 1.22, 27.07], [-3.4, 4.52, 28.39], [-1.76, 3.49, 28.82], [-8.45, 2.12, 7.24], [-0.0, 1.12, 6.72], [-0.0, 4.78, 8.54], [-8.45, 3.61, 8.56], [-8.45, 2.38, 10.26], [-10.14, 1.19, 10.25], [0.0, 0.0, 11.94], [-8.45, 3.59, 11.94], [-8.45, 2.39, 13.63], [0.0, 1.2, 13.63], [0.0, 0.0, 15.32], [-8.45, 3.59, 15.32], [-8.45, 2.39, 17.01], [0.0, 1.2, 17.01], [0.0, 4.78, 18.7], [-8.45, 3.59, 18.7], [-8.45, 2.39, 20.39], [0.0, 1.2, 20.39], [0.0, 0.0, 22.08], [-8.45, 3.59, 22.08], [-8.45, 2.39, 23.77], [0.0, 1.2, 23.77], [-10.13, 0.01, 25.47], [-8.45, 3.58, 25.5], [-8.45, 2.41, 27.28], [-10.14, 1.2, 27.16], [-0.08, 4.7, 28.78], [-8.43, 3.64, 29.04], [-2.14, 3.7, 50.88], [-1.15, 1.73, 49.5], [-8.8, 2.11, 49.55], [-2.25, 3.19, 49.3], [-9.87, 0.84, 48.95], [-8.47, 4.57, 48.84], [-0.75, 4.19, 48.8], [-9.93, 1.38, 47.3], [-2.34, 2.76, 47.44], [-8.99, 4.2, 46.0], [-1.37, 4.66, 46.0], [-10.03, 0.84, 45.61], [-2.42, 3.22, 45.68], [-0.93, 2.27, 45.3], [-8.54, 1.8, 45.28], [-2.52, 3.72, 43.91], [-0.0, 0.35, 43.91], [-1.59, 1.8, 42.53], [-9.19, 2.27, 42.53], [-2.63, 3.23, 42.18], [-0.09, 0.84, 42.18], [-8.74, 4.66, 41.84], [-1.14, 4.19, 41.83], [-0.18, 1.33, 40.46], [-2.74, 2.74, 40.46], [-9.39, 4.19, 39.07], [-1.78, 4.66, 39.08], [-0.29, 0.84, 38.73], [-2.83, 3.23, 38.73], [-1.33, 2.27, 38.39], [-8.94, 1.8, 38.37], [-2.92, 3.72, 37.0], [-0.4, 0.35, 37.0], [-1.99, 1.8, 35.57], [-9.59, 2.28, 35.59], [-3.02, 3.25, 35.29], [-0.49, 0.83, 35.29], [-9.13, 4.68, 34.93], [-1.53, 4.18, 34.91], [-0.59, 1.23, 33.53], [-3.17, 2.85, 33.49], [-9.78, 4.15, 31.99], [-2.14, 4.65, 31.85], [-0.59, 0.86, 31.8], [-3.17, 3.19, 31.76], [-1.67, 2.25, 31.57], [-9.2, 1.76, 31.6], [-0.4, 0.78, 29.98], [-7.21, 3.7, 50.88], [-6.22, 1.73, 49.5], [-3.73, 2.11, 49.55], [-7.32, 3.19, 49.3], [-4.8, 0.84, 48.95], [-3.4, 4.57, 48.84], [-5.82, 4.19, 48.8], [-4.86, 1.38, 47.3], [-7.41, 2.76, 47.44], [-3.92, 4.2, 46.0], [-6.44, 4.66, 46.0], [-4.96, 0.84, 45.61], [-7.49, 3.22, 45.68], [-6.0, 2.27, 45.3], [-3.47, 1.8, 45.28], [-7.59, 3.72, 43.91], [-5.07, 0.35, 43.91], [-6.66, 1.8, 42.53], [-4.12, 2.27, 42.53], [-7.7, 3.23, 42.18], [-5.16, 0.84, 42.18], [-3.67, 4.66, 41.84], [-6.21, 4.19, 41.83], [-5.25, 1.33, 40.46], [-7.81, 2.74, 40.46], [-4.32, 4.19, 39.07], [-6.85, 4.66, 39.08], [-5.36, 0.84, 38.73], [-7.9, 3.23, 38.73], [-6.41, 2.27, 38.39], [-3.87, 1.8, 38.37], [-7.99, 3.72, 37.0], [-5.47, 0.35, 37.0], [-7.04, 1.81, 35.55], [-4.51, 2.28, 35.59], [-8.09, 3.25, 35.28], [-5.55, 0.84, 35.28], [-4.05, 4.67, 34.93], [-6.59, 4.2, 34.91], [-5.56, 1.24, 33.49], [-8.19, 2.85, 33.53], [-4.65, 4.23, 31.81], [-7.25, 4.73, 32.06], [-5.75, 0.9, 31.75], [-8.24, 3.24, 31.76], [-6.67, 2.42, 31.6], [-4.2, 1.8, 31.36], [-6.29, 0.77, 29.98]], "relaxed_positions_A": [[-5.07, 2.12, 7.24], [-6.76, 1.12, 6.72], [-6.76, 4.78, 8.54], [-5.07, 3.61, 8.56], [-5.07, 2.38, 10.26], [-6.76, 1.19, 10.25], [-6.76, 0.0, 11.94], [-5.07, 3.59, 11.94], [-5.07, 2.39, 13.63], [-6.76, 1.2, 13.63], [-6.76, 0.0, 15.32], [-5.07, 3.59, 15.32], [-5.07, 2.39, 17.01], [-6.76, 1.2, 17.01], [-6.76, 4.78, 18.7], [-5.07, 3.59, 18.7], [-5.07, 2.39, 20.39], [-6.76, 1.2, 20.39], [-6.76, 0.0, 22.08], [-5.07, 3.59, 22.08], [-5.07, 2.39, 23.77], [-6.76, 1.2, 23.77], [-6.78, 0.01, 25.46], [-5.09, 3.59, 25.43], [-5.08, 2.37, 27.07], [-6.76, 1.21, 27.14], [-6.65, 4.72, 28.74], [-5.03, 3.46, 28.81], [-1.69, 2.12, 7.24], [-3.38, 1.12, 6.72], [-3.38, 4.78, 8.54], [-1.69, 3.61, 8.56], [-1.69, 2.38, 10.26], [-3.38, 1.19, 10.25], [-3.38, 0.0, 11.94], [-1.69, 3.59, 11.94], [-1.69, 2.39, 13.63], [-3.38, 1.2, 13.63], [-3.38, 0.0, 15.32], [-1.69, 3.59, 15.32], [-1.69, 2.39, 17.01], [-3.38, 1.2, 17.01], [-3.38, 4.78, 18.7], [-1.69, 3.59, 18.7], [-1.69, 2.39, 20.39], [-3.38, 1.2, 20.39], [-3.38, 0.0, 22.08], [-1.69, 3.59, 22.08], [-1.69, 2.39, 23.77], [-3.38, 1.2, 23.77], [-3.38, 4.75, 25.42], [-1.68, 3.58, 25.46], [-1.7, 2.36, 27.13], [-3.39, 1.23, 27.07], [-3.41, 4.54, 28.38], [-1.8, 3.5, 28.88], [-8.45, 2.12, 7.24], [-0.0, 1.12, 6.72], [-0.0, 4.78, 8.54], [-8.45, 3.61, 8.56], [-8.45, 2.38, 10.26], [-10.14, 1.19, 10.25], [0.0, 0.0, 11.94], [-8.45, 3.59, 11.94], [-8.45, 2.39, 13.63], [0.0, 1.2, 13.63], [0.0, 0.0, 15.32], [-8.45, 3.59, 15.32], [-8.45, 2.39, 17.01], [0.0, 1.2, 17.01], [0.0, 4.78, 18.7], [-8.45, 3.59, 18.7], [-8.45, 2.39, 20.39], [0.0, 1.2, 20.39], [0.0, 0.0, 22.08], [-8.45, 3.59, 22.08], [-8.45, 2.39, 23.77], [0.0, 1.2, 23.77], [-10.13, 0.0, 25.47], [-8.45, 3.58, 25.5], [-8.45, 2.41, 27.27], [-10.14, 1.19, 27.17], [-0.09, 4.69, 28.78], [-8.42, 3.64, 29.06], [-2.12, 3.69, 50.88], [-1.13, 1.72, 49.49], [-8.78, 2.09, 49.54], [-2.23, 3.18, 49.29], [-9.86, 0.83, 48.95], [-8.45, 4.55, 48.83], [-0.73, 4.17, 48.79], [-9.91, 1.37, 47.3], [-2.32, 2.75, 47.44], [-8.97, 4.18, 45.99], [-1.35, 4.64, 46.0], [-10.01, 0.82, 45.6], [-2.41, 3.21, 45.68], [-0.92, 2.26, 45.3], [-8.52, 1.79, 45.28], [-2.5, 3.71, 43.91], [0.02, 0.34, 43.91], [-1.57, 1.79, 42.52], [-9.17, 2.26, 42.53], [-2.61, 3.22, 42.18], [-0.07, 0.83, 42.18], [-8.72, 4.65, 41.84], [-1.12, 4.18, 41.83], [-0.16, 1.32, 40.45], [-2.72, 2.73, 40.45], [-9.37, 4.18, 39.07], [-1.77, 4.65, 39.08], [-0.27, 0.83, 38.73], [-2.81, 3.22, 38.73], [-1.32, 2.26, 38.38], [-8.93, 1.79, 38.37], [-2.9, 3.71, 37.0], [-0.39, 0.34, 37.0], [-1.96, 1.79, 35.57], [-9.55, 2.26, 35.6], [-2.99, 3.23, 35.26], [-0.45, 0.83, 35.28], [-9.1, 4.67, 34.95], [-1.5, 4.17, 34.92], [-0.54, 1.22, 33.54], [-3.14, 2.87, 33.48], [-9.74, 4.15, 32.0], [-2.08, 4.66, 31.89], [-0.54, 0.86, 31.8], [-3.11, 3.21, 31.72], [-1.61, 2.27, 31.63], [-9.15, 1.76, 31.66], [-0.4, 0.8, 29.99], [-7.19, 3.69, 50.88], [-6.2, 1.72, 49.49], [-3.71, 2.09, 49.54], [-7.3, 3.18, 49.29], [-4.79, 0.83, 48.95], [-3.38, 4.55, 48.83], [-5.8, 4.17, 48.79], [-4.84, 1.37, 47.3], [-7.4, 2.75, 47.44], [-3.9, 4.18, 45.99], [-6.42, 4.64, 46.0], [-4.94, 0.82, 45.6], [-7.48, 3.21, 45.68], [-5.99, 2.26, 45.3], [-3.45, 1.79, 45.28], [-7.57, 3.71, 43.91], [-5.06, 0.34, 43.91], [-6.64, 1.79, 42.52], [-4.1, 2.26, 42.53], [-7.68, 3.22, 42.18], [-5.14, 0.83, 42.18], [-3.65, 4.65, 41.84], [-6.19, 4.18, 41.83], [-5.23, 1.32, 40.45], [-7.79, 2.73, 40.45], [-4.3, 4.18, 39.07], [-6.84, 4.65, 39.08], [-5.35, 0.83, 38.73], [-7.88, 3.22, 38.73], [-6.39, 2.26, 38.38], [-3.86, 1.79, 38.37], [-7.97, 3.71, 37.0], [-5.46, 0.34, 37.0], [-7.01, 1.8, 35.56], [-4.48, 2.26, 35.6], [-8.06, 3.24, 35.25], [-5.52, 0.83, 35.26], [-4.02, 4.67, 34.96], [-6.56, 4.19, 34.92], [-5.53, 1.22, 33.49], [-8.16, 2.86, 33.52], [-4.61, 4.23, 31.81], [-7.2, 4.72, 32.08], [-5.71, 0.9, 31.73], [-8.2, 3.25, 31.72], [-6.63, 2.42, 31.65], [-4.16, 1.81, 31.39], [-6.26, 0.79, 29.98]], "largest_force_eV_per_A": 0.222}, "notes_on_the_results": {"warnings": ["AlF₃'s bare levels, and so the dipole, are those of its partly filled plane, and may be far from a real surface's. So may the line-up, where the crystals hardly bond."]}, "run_times": ["structure search with the learned potential PET-MAD and D3 (180 atoms): 796 s on 16 vCPUs (AMD EPYC).", "r²SCAN+rVV10 potentials and edges of a bulk crystal in our DFT code, 2 runs (2 to 8 atoms): 4 to 9 s each on 16 vCPUs (AMD EPYC).", "HSE06 band edges of a bulk crystal in our DFT code, 2 runs (2 to 8 atoms): 8 to 10 s each on 16 vCPUs (Intel Xeon).", "r²SCAN+rVV10 relaxation of a slab in our DFT code, 3 runs (84 to 180 atoms): 60 to 765 s each on 16 vCPUs (AMD EPYC).", "r²SCAN+rVV10 single point of a slab in our DFT code, 3 runs (84 to 180 atoms): 36 to 251 s each on 16 vCPUs (AMD EPYC, Intel Xeon)."]}